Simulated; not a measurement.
{"material": "Pm-3m TbHg(110) on Pnma SrCaSi(001)", "family": "metals on semiconductors and insulators", "design": {"substrate": "SrCaSi", "film": "TbHg", "fit": 1}, "method": "One abrupt interface between two stoichiometric slabs in vacuum, at 0 K, with the film strained to the substrate. Indices are on the axes of each space group's standard setting. Each crystal was relaxed beforehand in r²SCAN+rVV10 in VASP. The learned potential PET-MAD ranked its faces and endings, and with D3 chose the arrangement, and but for magnetic metals and some other magnets set the film's thinning and inner displacements and each slab's far face, which DFT holds as they are. r²SCAN+rVV10 in our DFT code (PAW, 480 eV, dipole correction) relaxed up to 6 Å on each side of the interface, and the same atoms of each slab alone, for up to three pairs of endings. The values are those of the pair with the highest work of separation less the cost of its two cuts, which is the potential's less what the bare slabs gain in DFT. Band edges are those of the unstrained bulk crystals in HSE06, plus any spin–orbit shift from r²SCAN in VASP, lined up by the atoms' potentials in each slab's middle, and followed to the interface along any field there.", "check_against_measurements": {"summary": "The barriers were compared with published measurements on 249 pairs, whatever face was measured and with a pair's two barriers related by its measured gap, and were 0.45 eV off for electrons and 0.53 for holes (root mean square), with the largest misses on wide gaps. Their differences between two substrates under one metal beat predicting none, though for electrons only narrowly without the gaps of over 5 eV, but those between two metals on one substrate didn't: they were 0.44 eV off against 0.38, though 70% of those measured at 0.2 eV or more had the right sign. The works were compared with those of 62 pairs, mostly from liquid drops on ceramics or glass and then raised by 28% (the median by which the solid metals' calculated surface energies exceed their liquids' measured surface tensions), and were 0.76 J/m² too high on average, most of all on nitrides, SiC and diamond, and their differences were worse than predicting none (1.04 against 0.54 J/m²). The dipole is unchecked. Where two metals' barriers were calculated to differ by 0.65 eV or more, the measured difference was typically a third of that, so a ranking of metals is the calculation's, and may not hold in real contacts. The 25 electron barriers that were calculated at 0.6 eV or less, with 1.5 eV or more for holes, were 0.5 eV too low on average. About a fifth of the library was added after this comparison: most of its magnets, ordered alloys and semimetals, every crystal of over 24 atoms, and those with Pr, Nd or a noble gas. Eleven electron barriers with those metals, seven of them Cr's, were then 0.77 eV off, or 0.43 without Cr on BN, which was 2.2 eV too low. Three more were stopped unfinished.", "properties": {"electron barrier": {"bar": "missed, with an error in a change of substrate of 0.63 eV, against a bar of 0.40 and 1.31 for predicting no change", "least_change_taken_as_resolved": "0.65 eV"}, "hole barrier": {"bar": "missed, with an error in a change of substrate of 0.80 eV, against a bar of 0.40 and 1.71 for predicting no change", "least_change_taken_as_resolved": "0.8 eV"}}, "failed": {"a barrier's change between two metals on one substrate": "an error of 0.44 eV, against a bar of 0.40 and 0.38 for predicting no change", "work of separation": "an error in a change of 1.04 J/m², against a bar of 0.45 and 0.54 for predicting no change"}}, "known_limit": "Against measurements of liquid metals on crystals with a gap, this method's works of separation did worse than predicting no change. They are those of ideal, clean faces, and can be many times the measured ones, above all on diamond, SiC and nitrides. Where our DFT code holds a lanthanide's 4f shell in the core, it uses pslibrary's PAW files with an added f projector. That projector was set by agreement with VASP, so a repeat in VASP isn't wholly independent.", "warnings": ["The 4f electrons of Tb are held in the core, as for a trivalent atom, by pslibrary's PAW files with an added f projector that was set by agreement with VASP.", "Nothing tests how far the two crystals would react in time, or whether this interface could be grown. Other faces, endings or oxygen contents can give very different values."], "substrate": {"formula": "SrCaSi", "space_group": "Pnma", "lattice_lengths_A": [8.066, 4.911, 9.105], "face": "(001)", "cells_in_the_ending": 1, "outer_planes_before_relaxing": "Sr, CaSi at 0.8 Å, CaSi at 2.5 Å", "on_the_relaxed_bare_face": "each element's outermost atom lies at a depth of 0.0 Å for Sr, 0.8 Å for Si and 0.8 Å for Ca", "hse06_gap_eV": 0.84, "r2scan_rvv10_gap_without_spin_orbit_coupling_eV": 0.67, "spin_orbit_coupling_included": true, "bare_ionisation_energy_eV": 2.72, "bare_electron_affinity_eV": 1.88}, "film": {"formula": "TbHg", "space_group": "Pm-3m", "lattice_lengths_A": [3.695, 3.695, 3.695], "face": "(110)", "cells_in_the_ending": 1, "outer_planes_before_relaxing": "TbHg, TbHg at 2.6 Å", "on_the_relaxed_bare_face": "each element's outermost atom lies at a depth of 0.0 Å for Tb and 0.1 Å for Hg", "note": "The lattice lengths are the unstrained crystal's, and the bare levels the strained film's.", "bare_work_function_eV": 3.66}, "fit": "8 cells of TbHg(110) on 4 of SrCaSi(001), with [1-11] along [1-20], in 158.5 Å² and 200 atoms; the film is strained by +3.8% and −1.2% in the plane and −1.3% along its normal", "values": {"electron_barrier_eV": 0.32, "hole_barrier_eV": 0.52, "work_of_separation_J_per_m2": 1.27, "shortest_distance_across_A": 2.87, "interface_dipole_eV": 1.46}, "standard_errors": {}, "definitions": {"electron_barrier_eV": "The substrate's conduction edge less the Fermi level.", "hole_barrier_eV": "The Fermi level less the substrate's valence edge.", "work_of_separation_J_per_m2": "The energy to part the interface into two relaxed slabs, with the film still strained.", "shortest_distance_across_A": "The shortest distance between an atom of the substrate and one of the film.", "interface_dipole_eV": "How far joining raises the film's levels against the substrate's, from where a common vacuum level puts them."}, "search": ["the learned potential PET-MAD, with D3's dispersion, relaxed 32 placings, and has a work of separation of 1.36 J/m² for this one", "SrCaSi ends, before relaxing and in one cell of its face, in Sr, CaSi at 0.8 Å, CaSi at 2.5 Å", "TbHg ends, before relaxing and in one cell of its face, in TbHg, TbHg at 2.6 Å", "the potential has no spin, and was given Y in place of Tb"], "other_endings": [], "bonding": "shortest distance across 2.87 Å (Hg–Si, the film's atom first); contacts within 1.17 times their covalent radii and 0.7 Å of both atoms' shortest: Tb–Si 3.8 per nm² at 2.93–3.29 Å, Hg–Ca 1.9 per nm² at 3.11–3.25 Å, Hg–Sr 4.4 per nm² at 3.13–3.57 Å, Tb–Sr 3.8 per nm² at 3.33–3.81 Å, Tb–Ca 2.5 per nm² at 3.51–3.97 Å", "structure": {"cell_A": [[9.822, 8.066, 0.0], [-9.822, 8.066, 0.0], [0.0, 0.0, 48.0]], "symbols": "Sr Si Ca Ca Si Sr Sr Si Ca Ca Si Sr Sr Si Ca Ca Si Sr Sr Si Ca Ca Si Sr Sr Si Ca Ca Si Sr Sr Si Ca Ca Si Sr Sr Si Ca Ca Si Sr Sr Si Ca Ca Si Sr Sr Si Ca Ca Si Sr Sr Si Ca Ca Si Sr Sr Si Ca Ca Si Sr Sr Si Ca Ca Si Sr Sr Si Ca Ca Si Sr Sr Si Ca Ca Si Sr Sr Si Ca Ca Si Sr Sr Si Ca Ca Si Sr Sr Si Ca Ca Si Sr Sr Si Ca Ca Si Sr Sr Si Ca Ca Si Sr Sr Si Ca Ca Si Sr Tb Hg Tb Hg Tb Hg Tb Hg Tb Hg Tb Hg Tb Hg Tb Hg Tb Hg Tb Hg Tb Hg Tb Hg Tb Hg Tb Hg Tb Hg Tb Hg Tb Hg Tb Hg Tb Hg Tb Hg Tb Hg Tb Hg Tb Hg Tb Hg Tb Hg Tb Hg Tb Hg Tb Hg Tb Hg Tb Hg Tb Hg Tb Hg Tb Hg Tb Hg Tb Hg Tb Hg Tb Hg Tb Hg Tb Hg Tb Hg", "substrate_atoms": 120, "positions_from_the_learned_potential_A": [[-1.23, 11.8, 7.06], [-3.68, 10.04, 7.87], [6.13, 7.08, 7.88], [-1.23, 9.2, 9.33], [-1.23, 14.21, 9.49], [-3.68, 12.0, 10.27], [6.14, 7.95, 11.55], [-1.23, 10.22, 12.22], [-1.23, 13.29, 12.51], [-3.68, 10.91, 13.86], [6.14, 5.91, 14.15], [-1.23, 8.24, 14.82], [-1.23, 12.27, 16.11], [-3.68, 9.95, 16.77], [6.14, 6.87, 17.07], [-1.23, 9.26, 18.41], [-1.23, 14.25, 18.71], [-3.68, 11.93, 19.37], [6.14, 7.89, 20.66], [-1.23, 10.22, 21.33], [-1.23, 13.29, 21.62], [-3.68, 10.91, 22.97], [6.14, 5.91, 23.26], [-1.26, 8.21, 23.88], [-1.2, 12.27, 25.12], [-3.79, 9.85, 25.84], [6.26, 7.04, 26.26], [-1.42, 9.23, 27.5], [-1.09, 14.08, 27.9], [-3.8, 12.12, 28.11], [3.68, 3.73, 7.06], [1.23, 1.97, 7.87], [1.22, 7.08, 7.88], [-6.14, 9.2, 9.33], [3.68, 6.14, 9.49], [1.23, 3.94, 10.27], [1.23, 7.95, 11.55], [-6.14, 10.22, 12.22], [3.68, 5.22, 12.51], [1.23, 2.84, 13.86], [1.23, 5.91, 14.15], [-6.14, 8.24, 14.82], [3.68, 4.21, 16.11], [1.23, 1.88, 16.77], [1.23, 6.87, 17.07], [-6.14, 9.26, 18.41], [3.68, 6.19, 18.71], [1.23, 3.86, 19.37], [1.23, 7.89, 20.66], [-6.14, 10.22, 21.33], [3.68, 5.22, 21.62], [1.23, 2.84, 22.97], [1.23, 5.91, 23.26], [-6.13, 8.25, 23.88], [3.66, 4.22, 25.09], [1.25, 1.82, 25.84], [1.18, 7.09, 26.32], [-6.23, 9.09, 27.61], [3.74, 6.27, 27.5], [1.38, 4.13, 28.16], [3.68, 11.8, 7.06], [1.23, 10.04, 7.87], [-8.6, 7.08, 7.88], [3.68, 9.2, 9.33], [-6.14, 6.14, 9.49], [1.23, 12.0, 10.27], [-8.59, 7.95, 11.55], [3.68, 10.22, 12.22], [-6.14, 5.22, 12.51], [1.23, 10.91, 13.86], [1.23, 13.98, 14.15], [3.68, 8.24, 14.82], [3.68, 12.27, 16.11], [1.23, 9.95, 16.77], [1.23, 14.94, 17.07], [3.68, 9.26, 18.41], [-6.14, 6.19, 18.71], [1.23, 11.93, 19.37], [-8.59, 7.89, 20.66], [3.68, 10.22, 21.33], [-6.14, 5.22, 21.62], [1.23, 10.91, 22.97], [1.23, 13.98, 23.26], [3.7, 8.18, 23.97], [3.64, 12.22, 25.14], [1.16, 9.95, 25.78], [1.24, 14.9, 26.2], [3.78, 9.27, 27.58], [-6.34, 5.78, 28.08], [1.12, 11.64, 28.31], [-1.23, 3.73, 7.06], [6.14, 10.04, 7.87], [-3.69, 7.08, 7.88], [-1.23, 1.13, 9.33], [-1.23, 6.14, 9.49], [-3.68, 3.94, 10.27], [-3.68, 7.95, 11.55], [-1.23, 2.15, 12.22], [-1.23, 5.22, 12.51], [6.14, 10.91, 13.86], [-3.68, 5.91, 14.15], [8.59, 8.24, 14.82], [-1.23, 4.21, 16.11], [6.14, 9.95, 16.77], [-3.68, 6.87, 17.07], [-1.23, 1.19, 18.41], [-1.23, 6.19, 18.71], [-3.68, 3.86, 19.37], [-3.68, 7.89, 20.66], [-1.23, 2.15, 21.33], [-1.23, 5.22, 21.62], [6.14, 10.91, 22.97], [-3.68, 5.91, 23.26], [8.62, 8.27, 23.92], [-1.18, 4.18, 25.18], [6.21, 9.94, 25.77], [-3.77, 6.91, 26.34], [-1.08, 1.08, 27.76], [-1.23, 6.12, 28.0], [-3.59, 3.87, 28.05], [3.8, 7.46, 40.94], [1.35, 5.45, 40.94], [3.2, 4.94, 38.38], [1.96, 7.97, 38.41], [3.81, 7.47, 35.81], [1.36, 5.45, 35.81], [3.24, 5.0, 33.43], [1.9, 7.96, 33.1], [3.8, 7.01, 30.28], [1.38, 5.24, 31.12], [2.58, 2.42, 40.94], [0.12, 0.41, 40.94], [-7.85, 7.96, 38.38], [0.74, 2.93, 38.41], [2.58, 2.43, 35.81], [0.13, 0.41, 35.81], [-7.78, 7.9, 33.21], [0.72, 2.93, 33.27], [2.72, 2.29, 30.98], [0.0, 1.08, 30.67], [0.12, 8.47, 40.94], [-2.33, 6.46, 40.94], [-0.48, 5.94, 38.38], [-1.72, 8.98, 38.41], [0.13, 8.48, 35.81], [-2.33, 6.46, 35.81], [-0.56, 5.97, 33.37], [-1.59, 8.99, 33.21], [-0.05, 7.88, 30.42], [-2.9, 6.47, 30.29], [-1.11, 3.43, 40.94], [6.26, 9.48, 40.94], [8.11, 8.97, 38.38], [-2.95, 3.94, 38.41], [-1.1, 3.43, 35.81], [6.27, 9.48, 35.81], [8.11, 8.99, 33.19], [-3.05, 3.88, 33.27], [-1.38, 3.84, 30.73], [6.14, 9.58, 30.48], [7.49, 6.45, 40.94], [5.03, 4.44, 40.94], [-2.94, 11.99, 38.38], [5.65, 6.96, 38.41], [7.49, 6.46, 35.81], [5.04, 4.44, 35.81], [-2.77, 12.03, 33.27], [5.67, 6.96, 33.08], [7.53, 6.55, 30.51], [5.05, 4.32, 31.05], [-3.56, 9.48, 40.94], [-6.02, 7.46, 40.94], [-4.17, 6.95, 38.38], [-5.4, 9.99, 38.41], [-3.55, 9.48, 35.81], [-6.01, 7.47, 35.81], [-4.11, 6.91, 33.07], [-5.29, 10.03, 33.39], [-3.52, 9.5, 30.82], [-5.83, 7.55, 30.36], [-4.79, 4.44, 40.94], [2.58, 10.49, 40.94], [4.43, 9.98, 38.38], [3.19, 13.01, 38.41], [-4.78, 4.44, 35.81], [2.58, 10.49, 35.81], [4.42, 9.85, 33.18], [3.19, 13.05, 33.38], [4.27, 12.47, 30.69], [2.58, 9.82, 30.58], [1.35, 13.51, 40.94], [-1.11, 11.5, 40.94], [0.74, 10.99, 38.38], [-0.49, 14.02, 38.41], [1.36, 13.52, 35.81], [-1.1, 11.5, 35.81], [0.83, 11.09, 32.85], [-0.43, 14.1, 33.04], [1.16, 14.51, 30.01], [-1.22, 11.35, 30.45]], "relaxed_positions_A": [[-1.23, 11.8, 7.06], [-3.68, 10.04, 7.87], [6.13, 7.08, 7.88], [-1.23, 9.2, 9.33], [-1.23, 14.21, 9.49], [-3.68, 12.0, 10.27], [6.14, 7.95, 11.55], [-1.23, 10.22, 12.22], [-1.23, 13.29, 12.51], [-3.68, 10.91, 13.86], [6.14, 5.91, 14.15], [-1.23, 8.24, 14.82], [-1.23, 12.27, 16.11], [-3.68, 9.95, 16.77], [6.14, 6.87, 17.07], [-1.23, 9.26, 18.41], [-1.23, 14.25, 18.71], [-3.68, 11.93, 19.37], [6.14, 7.89, 20.66], [-1.23, 10.22, 21.33], [-1.23, 13.29, 21.62], [-3.68, 10.91, 22.97], [6.14, 5.91, 23.26], [-1.25, 8.22, 23.88], [-1.2, 12.26, 25.12], [-3.8, 9.82, 25.81], [6.28, 7.03, 26.26], [-1.44, 9.15, 27.51], [-1.11, 14.11, 27.87], [-3.74, 12.08, 28.1], [3.68, 3.73, 7.06], [1.23, 1.97, 7.87], [1.22, 7.08, 7.88], [-6.14, 9.2, 9.33], [3.68, 6.14, 9.49], [1.23, 3.94, 10.27], [1.23, 7.95, 11.55], [-6.14, 10.22, 12.22], [3.68, 5.22, 12.51], [1.23, 2.84, 13.86], [1.23, 5.91, 14.15], [-6.14, 8.24, 14.82], [3.68, 4.21, 16.11], [1.23, 1.88, 16.77], [1.23, 6.87, 17.07], [-6.14, 9.26, 18.41], [3.68, 6.19, 18.71], [1.23, 3.86, 19.37], [1.23, 7.89, 20.66], [-6.14, 10.22, 21.33], [3.68, 5.22, 21.62], [1.23, 2.84, 22.97], [1.23, 5.91, 23.26], [-6.15, 8.26, 23.88], [3.67, 4.22, 25.09], [1.27, 1.82, 25.85], [1.19, 7.06, 26.31], [-6.19, 9.05, 27.65], [3.76, 6.24, 27.52], [1.4, 4.12, 28.2], [3.68, 11.8, 7.06], [1.23, 10.04, 7.87], [-8.6, 7.08, 7.88], [3.68, 9.2, 9.33], [-6.14, 6.14, 9.49], [1.23, 12.0, 10.27], [-8.59, 7.95, 11.55], [3.68, 10.22, 12.22], [-6.14, 5.22, 12.51], [1.23, 10.91, 13.86], [1.23, 13.98, 14.15], [3.68, 8.24, 14.82], [3.68, 12.27, 16.11], [1.23, 9.95, 16.77], [1.23, 14.94, 17.07], [3.68, 9.26, 18.41], [-6.14, 6.19, 18.71], [1.23, 11.93, 19.37], [-8.59, 7.89, 20.66], [3.68, 10.22, 21.33], [-6.14, 5.22, 21.62], [1.23, 10.91, 22.97], [1.23, 13.98, 23.26], [3.7, 8.19, 23.99], [3.63, 12.19, 25.18], [1.14, 9.93, 25.77], [1.24, 14.9, 26.21], [3.77, 9.24, 27.64], [-6.35, 5.76, 28.11], [1.07, 11.6, 28.33], [-1.23, 3.73, 7.06], [6.14, 10.04, 7.87], [-3.69, 7.08, 7.88], [-1.23, 1.13, 9.33], [-1.23, 6.14, 9.49], [-3.68, 3.94, 10.27], [-3.68, 7.95, 11.55], [-1.23, 2.15, 12.22], [-1.23, 5.22, 12.51], [6.14, 10.91, 13.86], [-3.68, 5.91, 14.15], [8.59, 8.24, 14.82], [-1.23, 4.21, 16.11], [6.14, 9.95, 16.77], [-3.68, 6.87, 17.07], [-1.23, 1.19, 18.41], [-1.23, 6.19, 18.71], [-3.68, 3.86, 19.37], [-3.68, 7.89, 20.66], [-1.23, 2.15, 21.33], [-1.23, 5.22, 21.62], [6.14, 10.91, 22.97], [-3.68, 5.91, 23.26], [8.62, 8.28, 23.93], [-1.17, 4.19, 25.19], [6.21, 9.94, 25.77], [-3.78, 6.86, 26.3], [-1.06, 1.08, 27.81], [-1.22, 6.09, 27.98], [-3.57, 3.87, 28.07], [3.77, 7.43, 40.92], [1.32, 5.41, 40.93], [3.17, 4.9, 38.36], [1.93, 7.94, 38.39], [3.78, 7.43, 35.79], [1.32, 5.42, 35.79], [3.25, 4.99, 33.42], [1.87, 7.93, 33.06], [3.73, 6.99, 30.35], [1.31, 5.26, 31.16], [2.54, 2.39, 40.92], [0.09, 0.37, 40.93], [-7.88, 7.93, 38.36], [0.7, 2.9, 38.39], [2.55, 2.39, 35.79], [0.1, 0.38, 35.79], [-7.75, 7.91, 33.21], [0.64, 2.96, 33.27], [2.7, 2.37, 31.06], [0.03, 1.04, 30.72], [0.09, 8.44, 40.92], [-2.37, 6.42, 40.93], [-0.52, 5.91, 38.36], [-1.75, 8.95, 38.39], [0.1, 8.44, 35.79], [-2.36, 6.43, 35.79], [-0.62, 5.97, 33.39], [-1.49, 9.06, 33.16], [-0.01, 7.9, 30.45], [-2.87, 6.46, 30.3], [-1.14, 3.4, 40.92], [6.23, 9.45, 40.93], [8.08, 8.94, 38.36], [-2.98, 3.91, 38.39], [-1.13, 3.4, 35.79], [6.23, 9.45, 35.79], [8.11, 8.95, 33.22], [-3.1, 3.8, 33.28], [-1.37, 3.79, 30.8], [6.15, 9.58, 30.58], [7.45, 6.42, 40.92], [5.0, 4.41, 40.93], [-2.97, 11.96, 38.36], [5.61, 6.93, 38.39], [7.46, 6.43, 35.79], [5.01, 4.41, 35.79], [-2.74, 12.03, 33.27], [5.71, 6.94, 33.07], [7.47, 6.57, 30.47], [5.12, 4.33, 31.06], [-3.6, 9.45, 40.92], [-6.05, 7.43, 40.93], [-4.2, 6.92, 38.36], [-5.44, 9.96, 38.39], [-3.59, 9.45, 35.79], [-6.04, 7.43, 35.79], [-4.08, 6.89, 33.08], [-5.27, 10.05, 33.4], [-3.58, 9.48, 30.85], [-5.89, 7.53, 30.41], [-4.82, 4.41, 40.92], [2.54, 10.46, 40.93], [4.39, 9.95, 38.36], [3.16, 12.98, 38.39], [-4.82, 4.41, 35.79], [2.55, 10.46, 35.79], [4.37, 9.82, 33.21], [3.21, 13.13, 33.41], [4.27, 12.45, 30.7], [2.58, 9.84, 30.61], [1.32, 13.48, 40.92], [-1.14, 11.46, 40.93], [0.71, 10.95, 38.36], [-0.52, 13.99, 38.39], [1.32, 13.48, 35.79], [-1.13, 11.47, 35.79], [0.88, 11.14, 32.84], [-0.43, 14.09, 33.04], [1.11, 14.44, 30.09], [-1.24, 11.25, 30.51]], "largest_force_eV_per_A": 0.018}, "run_times": ["structure search with the learned potential PET-MAD and D3 (200 atoms): 221 s on 16 vCPUs (AMD EPYC).", "r²SCAN+rVV10 potentials and edges of a bulk crystal in our DFT code (12 atoms): 6 s on 16 vCPUs (AMD EPYC).", "HSE06 band edges of a bulk crystal in our DFT code (12 atoms): 9 s on 16 vCPUs (AMD EPYC).", "r²SCAN+rVV10 relaxation of a slab in our DFT code, 3 runs (80 to 200 atoms): 67 to 986 s each on 16 vCPUs (AMD EPYC).", "r²SCAN+rVV10 single point of a slab in our DFT code (200 atoms): 1,127 s on 60 vCPUs (AMD EPYC).", "r²SCAN+rVV10 single point of a slab in our DFT code, 2 runs (80 to 120 atoms): 177 to 363 s each on 16 vCPUs (AMD EPYC, Intel Xeon)."]}